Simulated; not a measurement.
{"material": "C2/c MgGeO₃(110) on I4/m Ga₂Te₅(121)", "family": "junctions of semiconductors and insulators", "design": {"substrate": "Ga2Te5", "film": "MgGeO3", "fit": 1}, "method": "One abrupt interface between two stoichiometric slabs in vacuum, at 0 K, with the film strained to the substrate. Each crystal was relaxed beforehand in r²SCAN+rVV10 in VASP. The learned potential PET-MAD ranked its faces and endings, and with D3 chose the arrangement, and but for a ferromagnet set the film's thinning and inner displacements and each slab's far face, which DFT holds as they are. r²SCAN+rVV10 in our DFT code (PAW, 480 eV, dipole correction) relaxed up to 6 Å on each side of the interface, and the same atoms of each slab alone, for up to three pairs of endings. The values are those of the pair with the highest work of separation less what its two cuts cost in the potential. Band edges are those of the unstrained bulk crystals in HSE06, plus any spin–orbit shift from r²SCAN in VASP, lined up by the atoms' potentials in each slab's middle, and followed to the interface along any field there.", "check_against_measurements": {"summary": "The valence offsets were compared with published measurements on 103 pairs, whatever face was measured, and the conduction offsets on 40, many of them derived from measured gaps. They were 0.91 and 0.93 eV off (root mean square). Half of the valence offsets were within 0.38 eV, but 19 missed by over 1 eV, and the worst by 3.9 eV. Sorted afterwards, those with a face that is said to be made neutral by a partly filled plane, or with a warning of a field, did no better than predicting no change, and those with a gap of over 6 eV were about 1.2 eV off. The work and the dipole are unchecked. About a fifth of the library was added after this comparison: most of its magnets, ordered alloys and semimetals, every crystal of over 24 atoms, and those with Pr, Nd or a noble gas.", "properties": {"valence offset": {"bar": "missed, with a mean error in a change of 0.92 eV, against a bar of 0.35 and 1.76 for predicting no change", "least_change_taken_as_resolved": "0.95 eV"}, "conduction offset": {"bar": "missed, with a mean error in a change of 0.70 eV, against a bar of 0.35 and 1.42 for predicting no change", "least_change_taken_as_resolved": "0.95 eV"}}}, "warnings": ["Nothing tests whether the two crystals would react, or whether this interface could be grown. Other faces, endings or oxygen contents can give very different values."], "substrate": {"formula": "Ga2Te5", "space_group": "I4/m", "lattice_lengths_A": [8.016, 8.016, 6.861], "face": "(121)", "cells_in_the_ending": 1, "outer_planes_before_relaxing": "Ga, Te at 0.3 Å, Te₃ at 0.8 Å, Te at 1.3 Å", "hse06_gap_eV": 1.5, "spin_orbit_coupling_included": true, "bare_ionisation_energy_eV": 5.73, "bare_electron_affinity_eV": 4.24}, "film": {"formula": "MgGeO3", "space_group": "C2/c", "lattice_lengths_A": [9.559, 8.865, 5.145], "face": "(110)", "cells_in_the_ending": 1, "outer_planes_before_relaxing": "O, MgO at 0.6 Å, GeO at 1.2 Å, MgO at 1.6 Å", "hse06_gap_eV": 4.59, "spin_orbit_coupling_included": true, "bare_ionisation_energy_eV": 8.14, "bare_electron_affinity_eV": 3.55}, "fit": "2 cells of MgGeO₃(110) on 1 of Ga₂Te₅(121), with [1-10] along [1-11], in 69.4 Å² and 169 atoms; the film is strained by +2.9% and +1.5% in the plane and −1.0% along its normal", "values": {"valence_offset_eV": -2.91, "conduction_offset_eV": 0.18, "work_of_separation_J_per_m2": 0.6, "shortest_distance_across_A": 1.96, "interface_dipole_eV": -0.5, "alignment": "straddling (type I), with the lower conduction edge in Ga₂Te₅ and the higher valence edge in Ga₂Te₅"}, "standard_errors": {}, "definitions": {"valence_offset_eV": "The film's valence edge less the substrate's.", "conduction_offset_eV": "The film's conduction edge less the substrate's.", "work_of_separation_J_per_m2": "The energy to part the interface into two relaxed slabs, with the film still strained.", "shortest_distance_across_A": "The shortest distance between an atom of the substrate and one of the film.", "interface_dipole_eV": "How far joining raises the film's levels against the substrate's, from where a common vacuum level puts them."}, "search": ["the learned potential PET-MAD, with D3's dispersion, relaxed 32 placings, and has a work of separation of 0.57 J/m² for this one", "Ga₂Te₅ ends, before relaxing and in one cell of its face, in Ga, Te at 0.3 Å, Te₃ at 0.8 Å, Te at 1.3 Å", "MgGeO₃ ends, before relaxing and in one cell of its face, in O, MgO at 0.6 Å, GeO at 1.2 Å, MgO at 1.6 Å"], "other_endings": [], "bonding": "shortest distance across 1.96 Å (O–Ga, the film's atom first); contacts within 1.17 times their covalent radii and 0.7 Å of both atoms' shortest: O–Ga 1.4 per nm² at 1.96 Å, Mg–Te 2.9 per nm² at 3.18–3.20 Å", "structure": {"cell_A": [[6.626, 0.0, 0.0], [1.297, 10.472, 0.0], [0.0, 0.0, 56.0]], "symbols": "Ga Te Te Te Te Te Ga Ga Te Te Te Te Te Ga Ga Te Te Te Te Te Ga Ga Te Te Te Te Te Ga Ga Te Te Te Te Te Ga Ga Te Te Te Te Te Ga Ga Te Te Te Te Te Ga O Mg O Ge O Mg O O Ge O O Ge O O Mg O Ge O Mg O O Mg O Ge O Mg O O Ge O O Ge O O Mg O Ge O Mg O O Mg O Ge O Mg O O Ge O O Ge O O Mg O Ge O Mg O O Mg O Ge O Mg O O Ge O O Ge O O Mg O Ge O Mg O O Mg O Ge O Mg O O Ge O O Ge O O Mg O Ge O Mg O O Mg O Ge O Mg O O Ge O O Ge O O Mg O Ge O Mg O", "substrate_atoms": 49, "positions_from_the_learned_potential_A": [[6.49, 5.46, 8.27], [4.11, 6.01, 7.56], [2.81, 0.03, 7.99], [5.68, 1.81, 8.31], [1.37, 3.42, 8.13], [7.56, 7.82, 8.65], [4.9, 8.17, 8.81], [2.09, 0.23, 10.46], [6.04, 0.56, 10.78], [5.9, 4.99, 11.22], [1.78, 6.8, 11.38], [4.27, 8.41, 11.42], [2.84, 2.4, 11.81], [6.87, 2.73, 12.13], [5.09, 5.2, 13.71], [2.48, 5.51, 14.02], [2.35, 9.96, 14.38], [3.55, 1.2, 14.51], [6.05, 2.92, 14.64], [5.92, 7.36, 15.0], [3.31, 7.67, 15.3], [1.54, 10.14, 16.89], [5.55, 10.45, 17.19], [4.13, 4.42, 17.56], [6.63, 6.14, 17.69], [2.5, 7.85, 17.82], [1.07, 1.82, 18.18], [5.09, 2.13, 18.48], [3.31, 4.6, 20.07], [0.7, 4.91, 20.37], [7.2, 9.36, 20.74], [1.78, 0.6, 20.86], [4.27, 2.32, 20.99], [4.15, 6.76, 21.36], [1.54, 7.07, 21.66], [6.32, 9.47, 23.22], [3.74, 9.86, 23.6], [2.39, 3.83, 23.98], [4.92, 5.52, 24.0], [7.36, 7.25, 24.16], [5.91, 1.12, 24.55], [3.28, 1.55, 24.94], [1.74, 4.17, 26.54], [5.7, 4.35, 26.62], [5.21, 8.74, 27.25], [6.11, 0.08, 27.17], [2.42, 1.79, 27.43], [2.51, 6.44, 27.66], [6.47, 6.53, 27.91], [5.01, 9.76, 48.44], [6.77, 10.24, 47.79], [0.87, 0.25, 47.81], [3.64, 9.86, 47.44], [5.2, 1.57, 47.12], [0.5, 2.0, 46.71], [2.52, 2.91, 46.88], [7.12, 9.11, 46.2], [3.81, 1.86, 46.13], [2.96, 0.25, 45.91], [0.36, 1.01, 44.92], [7.5, 9.86, 44.71], [4.2, 2.56, 44.6], [1.51, 3.55, 44.05], [4.24, 9.62, 43.97], [6.25, 10.15, 43.53], [1.07, 1.88, 43.5], [2.44, 0.96, 43.11], [4.37, 1.58, 42.79], [6.4, 2.11, 42.36], [3.8, 3.49, 42.05], [6.48, 9.26, 41.62], [1.78, 9.88, 41.3], [2.52, 3.72, 40.88], [4.59, 0.7, 40.9], [6.6, 1.24, 40.49], [2.06, 2.03, 40.36], [5.94, 3.08, 39.83], [3.36, 0.96, 39.68], [3.89, 9.79, 39.44], [6.48, 0.21, 38.59], [7.0, 9.05, 38.34], [3.77, 1.69, 38.19], [1.02, 2.74, 37.67], [3.11, 3.53, 37.53], [5.77, 9.31, 37.13], [0.57, 1.05, 37.14], [1.95, 0.13, 36.73], [3.87, 0.75, 36.4], [5.91, 1.28, 35.98], [3.31, 2.66, 35.66], [5.34, 3.19, 35.23], [1.27, 9.1, 34.96], [2.0, 2.93, 34.55], [5.4, 10.35, 34.47], [6.11, 0.43, 34.09], [1.57, 1.27, 33.94], [5.46, 2.25, 33.41], [2.86, 0.18, 33.29], [2.69, 3.8, 33.11], [7.39, 9.81, 32.2], [5.84, 2.96, 31.89], [3.23, 0.88, 31.77], [0.53, 1.92, 31.18], [2.59, 2.75, 31.33], [4.51, 3.3, 30.84], [0.12, 0.18, 30.71], [2.82, 9.74, 30.26], [4.83, 10.23, 30.1], [5.41, 0.2, 29.65], [4.36, 4.53, 48.44], [6.12, 5.01, 47.79], [1.52, 5.49, 47.81], [2.99, 4.62, 47.44], [5.84, 6.8, 47.12], [1.15, 7.24, 46.71], [3.17, 8.14, 46.88], [6.47, 3.88, 46.2], [4.46, 7.1, 46.13], [3.61, 5.49, 45.91], [1.01, 6.25, 44.92], [6.85, 4.63, 44.71], [4.84, 7.8, 44.6], [2.16, 8.79, 44.05], [3.59, 4.38, 43.97], [5.6, 4.92, 43.53], [1.72, 7.12, 43.5], [3.09, 6.2, 43.11], [5.01, 6.82, 42.79], [7.05, 7.35, 42.36], [4.45, 8.73, 42.05], [5.83, 4.02, 41.62], [1.13, 4.64, 41.3], [3.17, 8.96, 40.88], [5.24, 5.94, 40.9], [7.25, 6.48, 40.49], [2.71, 7.27, 40.36], [6.59, 8.32, 39.83], [4.01, 6.19, 39.68], [3.24, 4.56, 39.44], [7.12, 5.45, 38.59], [6.35, 3.81, 38.34], [4.42, 6.92, 38.19], [1.67, 7.98, 37.67], [3.76, 8.76, 37.53], [5.12, 4.07, 37.13], [1.22, 6.29, 37.14], [2.6, 5.37, 36.73], [4.52, 5.99, 36.4], [6.56, 6.52, 35.98], [3.96, 7.9, 35.66], [5.99, 8.43, 35.23], [0.62, 3.86, 34.94], [2.65, 8.17, 34.56], [4.74, 5.11, 34.47], [6.75, 5.66, 34.1], [2.21, 6.51, 33.96], [6.12, 7.47, 33.45], [3.49, 5.41, 33.31], [3.35, 9.03, 33.13], [6.63, 4.61, 32.14], [6.52, 8.22, 31.96], [3.84, 6.13, 31.78], [1.19, 7.16, 31.21], [3.25, 8.03, 31.34], [5.17, 8.49, 30.94], [0.75, 5.46, 30.73], [2.08, 4.44, 30.32], [4.06, 5.07, 30.11], [6.02, 5.72, 29.62]], "relaxed_positions_A": [[6.49, 5.46, 8.27], [4.11, 6.01, 7.56], [2.81, 0.03, 7.99], [5.68, 1.81, 8.31], [1.37, 3.42, 8.13], [7.56, 7.82, 8.65], [4.9, 8.17, 8.81], [2.09, 0.23, 10.46], [6.04, 0.56, 10.78], [5.9, 4.99, 11.22], [1.78, 6.8, 11.38], [4.27, 8.41, 11.42], [2.84, 2.4, 11.81], [6.87, 2.73, 12.13], [5.09, 5.2, 13.71], [2.48, 5.51, 14.02], [2.35, 9.96, 14.38], [3.55, 1.2, 14.51], [6.05, 2.92, 14.64], [5.92, 7.36, 15.0], [3.31, 7.67, 15.3], [1.54, 10.14, 16.89], [5.55, 10.45, 17.19], [4.13, 4.42, 17.56], [6.63, 6.14, 17.69], [2.5, 7.85, 17.82], [1.07, 1.82, 18.18], [5.09, 2.13, 18.48], [3.31, 4.6, 20.07], [0.7, 4.91, 20.37], [7.2, 9.36, 20.74], [1.78, 0.6, 20.86], [4.27, 2.32, 20.99], [4.15, 6.76, 21.36], [1.54, 7.07, 21.66], [6.31, 9.48, 23.21], [3.74, 9.88, 23.6], [2.37, 3.85, 24.02], [4.9, 5.53, 24.01], [7.35, 7.26, 24.16], [5.9, 1.13, 24.54], [3.27, 1.56, 24.96], [1.72, 4.18, 26.57], [5.69, 4.36, 26.65], [5.22, 8.77, 27.24], [6.1, 0.11, 27.15], [2.46, 1.83, 27.48], [2.49, 6.47, 27.69], [6.46, 6.55, 27.91], [5.02, 9.75, 48.42], [6.78, 10.23, 47.77], [0.88, 0.24, 47.79], [3.65, 9.84, 47.42], [5.2, 1.56, 47.1], [0.51, 1.99, 46.69], [2.53, 2.9, 46.86], [7.13, 9.1, 46.18], [3.82, 1.85, 46.11], [2.97, 0.24, 45.88], [0.37, 1.0, 44.9], [7.5, 9.85, 44.69], [4.2, 2.55, 44.58], [1.52, 3.54, 44.03], [4.25, 9.61, 43.95], [6.26, 10.14, 43.51], [1.08, 1.87, 43.48], [2.45, 0.95, 43.09], [4.37, 1.57, 42.77], [6.41, 2.1, 42.34], [3.81, 3.48, 42.02], [6.49, 9.24, 41.6], [1.79, 9.87, 41.28], [2.53, 3.71, 40.86], [4.6, 0.69, 40.88], [6.61, 1.23, 40.47], [2.07, 2.02, 40.34], [5.95, 3.07, 39.81], [3.37, 0.95, 39.66], [3.89, 9.78, 39.42], [6.48, 0.2, 38.56], [7.01, 9.04, 38.32], [3.78, 1.68, 38.17], [1.03, 2.73, 37.65], [3.12, 3.52, 37.51], [5.78, 9.3, 37.11], [0.58, 1.04, 37.12], [1.96, 0.12, 36.7], [3.88, 0.74, 36.38], [5.92, 1.27, 35.96], [3.32, 2.65, 35.64], [5.35, 3.18, 35.21], [1.29, 9.09, 34.96], [2.01, 2.92, 34.51], [5.41, 10.34, 34.46], [6.11, 0.41, 34.06], [1.58, 1.25, 33.93], [5.48, 2.24, 33.4], [2.87, 0.16, 33.27], [2.7, 3.78, 33.09], [7.4, 9.8, 32.2], [5.86, 2.96, 31.88], [3.25, 0.87, 31.75], [0.56, 1.9, 31.18], [2.62, 2.73, 31.28], [4.53, 3.29, 30.83], [0.14, 0.17, 30.7], [2.84, 9.73, 30.27], [4.85, 10.22, 30.05], [5.43, 0.21, 29.65], [4.37, 4.52, 48.42], [6.13, 5.0, 47.77], [1.53, 5.47, 47.79], [3.0, 4.61, 47.42], [5.85, 6.79, 47.1], [1.15, 7.23, 46.69], [3.18, 8.13, 46.86], [6.48, 3.87, 46.18], [4.47, 7.08, 46.11], [3.62, 5.48, 45.88], [1.02, 6.24, 44.9], [6.86, 4.62, 44.69], [4.85, 7.78, 44.58], [2.17, 8.78, 44.03], [3.6, 4.37, 43.95], [5.61, 4.91, 43.51], [1.73, 7.1, 43.48], [3.1, 6.19, 43.09], [5.02, 6.81, 42.77], [7.06, 7.34, 42.34], [4.46, 8.72, 42.02], [5.84, 4.01, 41.6], [1.14, 4.63, 41.28], [3.17, 8.94, 40.86], [5.25, 5.93, 40.88], [7.26, 6.47, 40.47], [2.72, 7.26, 40.34], [6.6, 8.31, 39.81], [4.02, 6.18, 39.66], [3.25, 4.55, 39.42], [7.13, 5.44, 38.56], [6.36, 3.8, 38.32], [4.43, 6.91, 38.17], [1.68, 7.96, 37.65], [3.77, 8.75, 37.51], [5.13, 4.06, 37.11], [1.22, 6.28, 37.12], [2.61, 5.36, 36.7], [4.53, 5.98, 36.38], [6.57, 6.51, 35.96], [3.96, 7.89, 35.64], [6.0, 8.41, 35.21], [0.64, 3.85, 34.93], [2.65, 8.16, 34.52], [4.75, 5.1, 34.46], [6.75, 5.64, 34.07], [2.22, 6.49, 33.95], [6.14, 7.46, 33.44], [3.5, 5.4, 33.28], [3.36, 9.01, 33.1], [6.65, 4.6, 32.13], [6.53, 8.21, 31.94], [3.85, 6.12, 31.76], [1.21, 7.15, 31.21], [3.27, 8.01, 31.29], [5.18, 8.49, 30.93], [0.76, 5.45, 30.7], [2.09, 4.43, 30.31], [4.08, 5.06, 30.08], [6.02, 5.72, 29.63]], "largest_force_eV_per_A": 0.06}, "run_times": ["structure search with the learned potential PET-MAD and D3 (169 atoms): 559 s on 16 vCPUs (AMD EPYC).", "r²SCAN+rVV10 potentials and edges of a bulk crystal in our DFT code, 2 runs (7 to 20 atoms): 7 s each on 16 vCPUs (AMD EPYC, Intel Xeon).", "HSE06 band edges of a bulk crystal in our DFT code, 2 runs (7 to 20 atoms): 8 to 10 s each on 16 vCPUs (AMD EPYC).", "r²SCAN+rVV10 relaxation of a slab in our DFT code, 3 runs (49 to 169 atoms): 62 to 1,597 s each on 16 vCPUs (AMD EPYC, Intel Xeon).", "r²SCAN+rVV10 single point of a slab in our DFT code, 3 runs (49 to 169 atoms): 30 to 197 s each on 16 vCPUs (AMD EPYC, Intel Xeon)."]}